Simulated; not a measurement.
{"series": "Pairs of Sc on a site of Ga with a defect on a site of N in wurtzite GaN, at the charge 0", "what_changes": "the partner", "about": "These values are gathered from the members' own records, and the series may have further members that aren't given here. A pair of members is compared in the methods that have both. The methods disagree on it if two put it in opposite orders, each by more than any stated margin, and it's otherwise too close to tell if one is within that margin. Signs are counted likewise. A percentage is null where the mean size is within the margin. Agreement between methods doesn't show that they're right.", "quantities": [{"quantity": "the relaxation volume, in Å³", "methods_and_checks": ["Plane-wave PAW DFT, from supercells' stresses, with each method on its own lattice. Against measurements, and as a share of their mean size, HSE06 missed the volumes of 12 dopants in Si, Ge, GaAs and diamond by 20% on average, the pressure shifts of 16 levels in Si, Ge, GaAs and InP by 19%, and the traceless dipoles of 6 defects in Si and diamond by 26%, with every clear sign right. Most of those levels' shifts are largely the band's own. No other host was checked, and so no oxide or nitride."], "members": [{"member": "F on a site of N", "HSE06": 9.7, "DD-r²SCAN": 9.5, "r²SCAN": 9.6}, {"member": "a vacancy of N", "HSE06": 2.4, "DD-r²SCAN": 2.4, "r²SCAN": 2.3}], "agreement": {"margin": 0.7, "all methods": {"on_each_member's_sign": {"agree": 2, "disagree": 0}, "on_each_pair's_order": {"agree": 1, "disagree": 0}}, "DD-r²SCAN against HSE06": {"on_each_member's_sign": {"agree": 2, "disagree": 0}, "on_each_pair's_order": {"agree": 1, "disagree": 0}, "mean_difference": -0.1, "mean_absolute_difference_as_percent_of_the_mean_size": 1.7, "mean_absolute_difference_in_changes_between_members_as_percent_of_their_mean_size": 2.7}, "r²SCAN against HSE06": {"on_each_member's_sign": {"agree": 2, "disagree": 0}, "on_each_pair's_order": {"agree": 1, "disagree": 0}, "mean_difference": -0.1, "mean_absolute_difference_as_percent_of_the_mean_size": 1.7, "mean_absolute_difference_in_changes_between_members_as_percent_of_their_mean_size": 0.0}}}]}